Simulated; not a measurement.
{"material": "amorphous Si₆₅Ta₂₆Al₉ oxynitride with 11% N", "family": "silicate, aluminate and oxynitride glasses", "design": {"Al": 9, "Mg": 0, "Sr": 0, "La": 0, "Y": 0, "Sc": 0, "Ta": 26, "Ti": 0, "nitrogen": 11}, "nominal_atomic_percent": {"Si": 21.84, "Ta": 8.74, "Al": 3.02, "O": 59.1, "N": 7.3}, "method": "One small cell of this glass, which a learned potential quenched from the melt. r²SCAN in the DFT code relaxed the atoms without spin, in a cell whose volume the potential had set, and HSE06 was run on the result. A gap lies between a cell's highest filled and lowest empty levels at Γ, so tail and defect states count. The formation energy is from the elements' crystals and O₂ and N₂ molecules, with no correction. The quench is many orders of magnitude faster than any real melt's, and the glass has no hydrogen or pores, so a deposited film may be denser or lighter. This composition may crystallise, unmix or lose nitrogen when it is really melted.", "check_against_measurements": "None of these values has been checked against measurements.", "atoms_in_the_cell": {"Al": 3, "N": 6, "O": 49, "Si": 18, "Ta": 7}, "shows_crystalline_order": false, "formation_energy_ev_per_atom": -2.689, "r2scan_gap_ev": 3.141, "hse06_gap_ev": 4.098, "relaxation": {"converged": true, "steps": 7, "energy_change_ev": -0.245, "largest_force_left_ev_per_angstrom": 0.038}, "structure_from_the_learned_potential": {"cubic_cell_side_angstrom": 10.765, "positions_angstrom": {"Al": [[10.7, 6.732, 0.172], [2.623, 8.316, 9.868], [7.579, 2.938, 10.273]], "N": [[10.734, 0.543, 9.41], [7.049, 2.009, 5.229], [2.63, 6.16, 6.08], [6.053, 10.323, 6.569], [9.284, 10.547, 1.68], [7.884, 9.598, 4.265]], "O": [[4.091, 9.125, 10.45], [10.543, 9.466, 3.822], [8.048, 8.177, 7.946], [4.88, 0.78, 0.817], [8.536, 5.668, 7.269], [6.346, 5.8, 8.868], [4.718, 3.426, 4.825], [6.362, 4.334, 6.612], [7.724, 3.611, 8.735], [0.258, 5.059, 10.631], [0.483, 6.329, 8.041], [9.018, 0.211, 7.099], [2.652, 0.394, 10.07], [1.126, 3.818, 6.059], [8.41, 3.61, 3.28], [3.508, 6.73, 9.451], [6.17, 3.196, 0.458], [6.206, 7.743, 2.963], [6.521, 7.77, 5.663], [10.571, 8.968, 7.877], [1.828, 1.889, 7.967], [10.688, 3.558, 8.469], [1.218, 2.569, 10.502], [8.978, 1.033, 4.011], [5.049, 2.052, 7.01], [8.316, 6.804, 4.11], [6.902, 8.24, 10.414], [9.379, 7.234, 9.832], [6.753, 1.643, 2.531], [4.075, 8.558, 5.9], [2.66, 4.442, 3.536], [10.471, 4.997, 4.092], [1.285, 7.15, 3.988], [5.123, 6.595, 0.788], [5.068, 5.367, 3.11], [9.983, 6.502, 1.76], [2.436, 8.443, 8.05], [10.206, 7.615, 5.699], [7.61, 1.187, 10.321], [7.37, 5.625, 1.837], [1.241, 7.833, 10.703], [1.566, 9.258, 5.646], [5.067, 0.38, 9.004], [5.345, 8.185, 8.105], [9.407, 2.872, 0.033], [4.39, 2.876, 2.32], [3.377, 10.715, 7.034], [2.455, 4.379, 8.284], [8.827, 9.867, 9.603]], "Si": [[0.549, 8.367, 4.737], [4.862, 0.515, 7.415], [1.478, 1.325, 9.46], [5.55, 8.651, 6.579], [5.561, 2.119, 1.482], [9.885, 10.311, 8.339], [7.215, 8.001, 4.214], [7.791, 2.198, 3.662], [10.76, 3.606, 10.111], [5.951, 6.333, 2.154], [4.23, 4.041, 3.421], [5.795, 2.993, 5.924], [2.811, 9.241, 6.647], [9.214, 10.251, 3.312], [8.239, 8.338, 9.558], [7.257, 4.85, 7.86], [4.23, 0.002, 10.326], [1.323, 3.402, 7.597]], "Ta": [[5.428, 7.171, 9.739], [9.674, 7.21, 7.435], [9.288, 0.712, 0.096], [1.51, 5.304, 4.73], [9.0, 5.508, 2.956], [2.34, 6.23, 7.889], [7.692, 0.209, 5.73]]}}, "structure_relaxed_by_dft": {"cubic_cell_side_angstrom": 10.765, "positions_angstrom": {"Al": [[10.673, 6.731, 0.172], [2.6, 8.35, 9.876], [7.546, 2.889, 10.272]], "N": [[10.755, 0.537, 9.343], [7.091, 2.012, 5.234], [2.64, 6.148, 6.156], [6.04, 10.334, 6.561], [9.329, 10.597, 1.657], [7.903, 9.573, 4.232]], "O": [[4.093, 9.133, 10.443], [10.557, 9.454, 3.782], [8.04, 8.211, 7.919], [4.879, 0.772, 0.828], [8.52, 5.68, 7.315], [6.316, 5.811, 8.858], [4.756, 3.399, 4.808], [6.367, 4.352, 6.595], [7.656, 3.594, 8.739], [0.176, 5.04, 10.629], [0.432, 6.31, 8.039], [9.02, 0.173, 7.062], [2.649, 0.39, 10.088], [1.219, 3.797, 6.064], [8.49, 3.578, 3.248], [3.512, 6.771, 9.475], [6.168, 3.195, 0.482], [6.213, 7.705, 2.945], [6.493, 7.772, 5.62], [10.565, 8.936, 7.881], [1.892, 1.921, 8.008], [10.692, 3.527, 8.459], [1.167, 2.538, 10.534], [8.974, 1.001, 4.015], [5.065, 2.076, 7.026], [8.322, 6.794, 4.125], [6.867, 8.299, 10.374], [9.336, 7.263, 9.83], [6.744, 1.67, 2.562], [4.048, 8.592, 5.86], [2.689, 4.457, 3.568], [10.493, 5.066, 4.206], [1.324, 7.155, 4.057], [5.229, 6.543, 0.748], [5.11, 5.313, 3.07], [10.023, 6.504, 1.806], [2.429, 8.478, 8.048], [10.181, 7.652, 5.687], [7.551, 1.133, 10.402], [7.442, 5.624, 1.878], [1.205, 7.831, 10.659], [1.53, 9.309, 5.662], [5.06, 0.401, 9.008], [5.337, 8.185, 8.056], [9.37, 2.835, 10.759], [4.354, 2.837, 2.311], [3.372, 10.733, 7.032], [2.401, 4.417, 8.352], [8.823, 9.894, 9.567]], "Si": [[0.556, 8.387, 4.738], [4.842, 0.536, 7.417], [1.48, 1.328, 9.471], [5.517, 8.646, 6.538], [5.559, 2.111, 1.497], [9.906, 10.302, 8.302], [7.215, 7.979, 4.187], [7.827, 2.199, 3.658], [10.735, 3.585, 10.099], [6.001, 6.285, 2.137], [4.245, 4.008, 3.407], [5.825, 2.988, 5.925], [2.794, 9.26, 6.644], [9.236, 10.255, 3.282], [8.204, 8.37, 9.526], [7.242, 4.85, 7.867], [4.227, 0.006, 10.336], [1.34, 3.407, 7.62]], "Ta": [[5.409, 7.185, 9.73], [9.663, 7.222, 7.422], [9.282, 0.711, 0.057], [1.545, 5.299, 4.783], [9.059, 5.497, 2.995], [2.3, 6.256, 7.936], [7.672, 0.173, 5.712]]}}, "run_times": ["a learned potential's quench at 7 K/ps in LAMMPS, 4 melts to a run, 4 runs (399 atoms): 3,049 to 4,676 s each on 4 vCPUs (Intel Xeon).", "a learned potential's quench of 6 small cells in LAMMPS (80 atoms): 223 s on 4 vCPUs (Intel Xeon).", "r²SCAN relaxation, 6 runs (78 to 83 atoms): 26 to 113 s each on 16 vCPUs (AMD EPYC, Intel Xeon).", "r²SCAN single point, 6 runs (78 to 83 atoms): 5 to 20 s each on 16 vCPUs (AMD EPYC, Intel Xeon).", "HSE06 single point, 6 runs (78 to 83 atoms): 13 to 28 s each on 16 vCPUs (AMD EPYC)."]}